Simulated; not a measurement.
{"reaction": "Ni(CH2CHCH2)Cp + HCl → Ni(CH2CHCH2)Cl + CpH", "what": "Protolysis in the gas: the Cl of HCl takes the place of Cp on Ni, and that leaves with its H.", "abbreviations": {"CpH": "cyclopentadiene, C5H6", "Cp": "cyclopentadienyl, C5H5", "CH2CHCH2": "allyl"}, "about": "One reaction of two uncharged molecules in the gas. The first is a precursor for atomic layer or chemical vapour deposition, a fragment of one or the product of its earlier exchanges, and the other a co-reactant, etchant, by-product or radical that it may meet. Such reactions run where doses overlap, and are only analogues of those on a surface. The reaction was listed by rule, so the same pair may react faster in another way, and its molecules may never have been made. Each is taken as a monomer, though some, such as BH3 and many of Al's, dimerise. Formulas show which atoms are joined, and no multiple bonds.", "method": {"program": "PySCF 2.15.1, in Gaussian basis sets with density fitting. Elements beyond Kr have scalar-relativistic core potentials, and lighter ones no relativity.", "search": "The learned potential OrbMol-v2 searched each molecule's shapes, conformers and spins. It sought the path from random guesses with the bonds half made, and by drawing the free molecules together, and followed each saddle down on both sides. Isomers of one complex are taken to interconvert freely.", "structures": "The lowest few forms of each molecule and the lowest path's saddles were relaxed in ωB97X-D3(BJ), in def2-TZVP with def2-SVP on C and H. So were that path's intermediates, and the reactants' complex and the deepest one where the potential binds them by over 34 kJ/mol, in one whole spin. That functional also gave the harmonic vibrations (by finite differences), the dipoles, the Mayer bond orders and the Hirshfeld charges, whose free atoms are spherical, spin-restricted Hartree–Fock ones.", "energies": "Single points on those structures in def2-TZVPD, with no counterpoise correction. ωB97M-V is the main method, and each molecule has the spin that is lowest in it. Open shells are unrestricted, and so is a singlet saddle, pair's complex or molecule with a partly filled d shell, where ωB97X-D3(BJ) finds that lower. Those states were tested for stability only in that functional, from which the others start. The d⁰ molecules of Cr, Ru and Os were tested too, unless a doubt says otherwise, but are taken as open shells only where all four functionals prefer that by 8 kJ/mol or more, since exact exchange favours it. Other singlet molecules are restricted and untested. r²SCAN has no exact exchange, and usually puts barriers too low. Spin–orbit coupling is left out, but for the levels of free O, OH and halogen atoms, which are from separate first-order PBE0 runs in our DFT code.", "CCSD(T)": "On restricted Hartree–Fock orbitals with a frozen core, in def2-TZVPP, plus MP2's change on going to def2-QZVPP. It isn't extrapolated to a complete basis. Transition metals' outer s and p shells, and the d shells of Ga to Br and In to I, are correlated in these valence bases with no counterpoise correction, which overbinds their saddles and complexes (by up to 26 kJ/mol, or 39%, in a few tests in MP2).", "thermal_terms": "Ideal gases at 1 bar, of rigid rotors with unscaled harmonic vibrations, each in one conformer. The entropy of modes under about 100 cm⁻¹ is damped by Grimme's formula. All the methods share these terms."}, "known_errors": ["Against measurements on small molecules, ωB97M-V missed three of our five marks. Its reaction enthalpies are off by 7 kJ/mol on average (8%) in 27 cases with no transition metal, which passed, and by 20 (24%) in 14 with one, which missed. Its 16 rates of abstraction are off threefold on average, which passed. Its 12 other rates are off twentyfold, and their changes between like cases by 106%, which missed. The worst are its only two of transition metals: Ti(NMe2)4 with NH3 is ten million times too slow, for no known reason, and Fe(CO)4 with H2, which changes spin, 20,000 times too fast. Its 20 activation energies are off by 7 kJ/mol (42%), which missed. In that order CCSD(T), which lacks that Ti case, is off by 6%, 16%, elevenfold, eightfold and 21%. Four more cases have no calculated rate. Nearly all the rates are of silanes and germanes, and none is of Mo, W, Ru, Rh or Ir, nor of an exchange between centres, a silylation, an addition to an oxo or a transfer of O.", "In 47 random cases with a rate, most of them small, a separate search from other random starts gave one over ten times higher in 1 (2%), by 300,000 times, and over ten times lower in 2.", "DFT refines only the potential's lowest saddle for a stage, unless that fails. "], "molecules": {"Ni(CH2CHCH2)Cp": {"spin": "singlet", "reacting_bonds": ["Ni–C 2.08 Å, order 0.43; summed over that group's 5 donor atoms, 1.74"], "charges_e": ["Ni +0.10"], "dipole_D": 0.98, "symmetry_number": 1}, "HCl": {"spin": "singlet", "reacting_bonds": ["H–Cl 1.28 Å, order 0.99"], "dipole_D": 1.26, "symmetry_number": 1}, "Ni(CH2CHCH2)Cl": {"spin": "singlet", "other_spins_over_it_kJ_mol": {"triplet": {"ωB97M-V": 27.1, "PW6B95-D3(BJ)": 28.2, "PBE0-D3(BJ)": 23.6, "r²SCAN-D4": 55.9}}, "reacting_bonds": ["Ni–Cl 2.08 Å, order 0.92"], "charges_e": ["Ni +0.16"], "dipole_D": 5.33, "symmetry_number": 1}, "CpH": {"spin": "singlet", "reacting_bonds": ["H–C 1.11 Å, order 0.92"], "dipole_D": 0.49, "symmetry_number": 2}}, "reaction_enthalpy_at_298_K_kJ_mol": {"ωB97M-V": 45.2, "PW6B95-D3(BJ)": 47.8, "PBE0-D3(BJ)": 44.2, "r²SCAN-D4": 57.3, "CCSD(T)": 66.7, "range": "22.5 kJ/mol, 43% of their mean size", "signs": "agree"}, "of_which_zero_point_kJ_mol": 8.2, "reaction_entropy_at_298_K_J_mol_K": 45.1, "ωB97M-V_reaction_free_energy_at_1_bar_kJ_mol": {"100 °C": 28.3, "200 °C": 24.0, "300 °C": 19.9, "400 °C": 15.9}, "paths": [{"whole_spin": "singlet", "tries": 176, "path": "The lowest found, which DFT didn't confirm whole, so it has no rate. A lower one may exist.", "stages": [{"no_saddle_in_DFT": "The potential has one between the reactants' complex and the products' complex. DFT converged one from it, but its descents didn't reach those minima.", "electronic_energy_of_the_potentials_saddle_over_the_free_reactants_kJ_mol": {"ωB97M-V": 63.1, "PW6B95-D3(BJ)": 59.6, "PBE0-D3(BJ)": 45.4, "r²SCAN-D4": 50.3, "range": "17.7 kJ/mol, 32% of their mean size", "signs": "agree"}}], "lowest_complexes_found": [{"what": "the products' complex", "enthalpy_over_the_free_reactants_at_298_K_kJ_mol": {"ωB97M-V": -39.3, "PW6B95-D3(BJ)": -31.3, "PBE0-D3(BJ)": -39.0, "r²SCAN-D4": -38.9, "range": "8.0 kJ/mol, 22% of their mean size", "signs": "agree"}, "entropy_at_298_K_J_mol_K": -133.0, "parting": ["Ni–C 2.16 Å, order 0.40; summed over that group's 5 donor atoms, 0.80", "H–Cl 4.95 Å, order 0.00"], "forming": ["Ni–Cl 2.18 Å, order 0.80", "H–C 1.10 Å, order 0.91"], "charge_on_the_first_reactants_atoms_e": 0.29}]}], "doubts": ["Some of these results are doubtful; see the notes after them."], "notes_on_the_results": {"doubts": ["CCSD(T) is unsure for Ni(CH2CHCH2)Cp, whose T1 diagnostic is 0.048.", "CCSD(T) is unsure for Ni(CH2CHCH2)Cl, whose T1 diagnostic is 0.064.", "On the potential the singlet saddle's descent towards the reactants stops in a strained form, about 72 kJ/mol over them. The way between the two wasn't sought, so the barrier may be higher."]}, "run_times": ["search over shapes, conformers and spins, with the learned potential OrbMol-v2, 4 runs (2 to 19 atoms): 10 to 191 s each on 4 vCPUs (AMD EPYC).", "ωB97X-D3(BJ) relaxations and vibrations, and single points in four functionals, in PySCF, 2 runs (10 to 19 atoms): 922 to 1,217 s each on 8 vCPUs (AMD EPYC, Intel Xeon).", "ωB97X-D3(BJ) relaxations and vibrations, and single points in four functionals, in PySCF, 2 runs (2 to 11 atoms): 8 to 154 s each on 4 vCPUs (AMD EPYC).", "search for a reaction's path, with the learned potential OrbMol-v2, 2 runs (21 atoms): 710 to 809 s each on 16 vCPUs (AMD EPYC).", "ωB97X-D3(BJ) saddle search and vibrations, and single points in four functionals, in PySCF (21 atoms): 10,387 s on 8 vCPUs (AMD EPYC).", "ωB97X-D3(BJ) relaxation of a complex, its vibrations, and single points in four functionals, in PySCF (21 atoms): 2,339 s on 8 vCPUs (AMD EPYC).", "CCSD(T) in a triple-zeta basis, and MP2 in that and a quadruple-zeta one, in PySCF (19 atoms): 6,221 s on 32 vCPUs (AMD EPYC).", "CCSD(T) in a triple-zeta basis, and MP2 in that and a quadruple-zeta one, in PySCF (2 atoms): 4 s on 4 vCPUs (AMD EPYC).", "CCSD(T) in a triple-zeta basis, and MP2 in that and a quadruple-zeta one, in PySCF (10 atoms): 734 s on 16 vCPUs (Intel Xeon).", "CCSD(T) in a triple-zeta basis, and MP2 in that and a quadruple-zeta one, in PySCF (11 atoms): 295 s on 8 vCPUs (AMD EPYC)."]}